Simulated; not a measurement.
{"material": "Cmcm YSi(001) on P6₃mc CdS(10-10)", "family": "metals on semiconductors and insulators", "design": {"substrate": "CdS", "film": "YSi", "fit": 1}, "method": "One abrupt interface between two stoichiometric slabs in vacuum, at 0 K, with the film strained to the substrate. Indices are on the axes of each space group's standard setting. Each crystal was relaxed beforehand in r²SCAN+rVV10 in VASP. The learned potential PET-MAD ranked its faces and endings, and with D3 chose the arrangement, and but for magnetic metals and some other magnets set the film's thinning and inner displacements and each slab's far face, which DFT holds as they are. r²SCAN+rVV10 in our DFT code (PAW, 480 eV, dipole correction) relaxed up to 6 Å on each side of the interface, and the same atoms of each slab alone, for up to three pairs of endings. The values are those of the pair with the highest work of separation less the cost of its two cuts, which is the potential's less what the bare slabs gain in DFT. Band edges are those of the unstrained bulk crystals in HSE06, plus any spin–orbit shift from r²SCAN in VASP, lined up by the atoms' potentials in each slab's middle, and followed to the interface along any field there.", "check_against_measurements": {"summary": "The barriers were compared with published measurements on 249 pairs, whatever face was measured and with a pair's two barriers related by its measured gap, and were 0.45 eV off for electrons and 0.53 for holes (root mean square), with the largest misses on wide gaps. Their differences between two substrates under one metal beat predicting none, though for electrons only narrowly without the gaps of over 5 eV, but those between two metals on one substrate didn't: they were 0.44 eV off against 0.38, though 70% of those measured at 0.2 eV or more had the right sign. The works were compared with those of 62 pairs, mostly from liquid drops on ceramics or glass and then raised by 28% (the median by which the solid metals' calculated surface energies exceed their liquids' measured surface tensions), and were 0.76 J/m² too high on average, most of all on nitrides, SiC and diamond, and their differences were worse than predicting none (1.04 against 0.54 J/m²). The dipole is unchecked. Where two metals' barriers were calculated to differ by 0.65 eV or more, the measured difference was typically a third of that, so a ranking of metals is the calculation's, and may not hold in real contacts. The 25 electron barriers that were calculated at 0.6 eV or less, with 1.5 eV or more for holes, were 0.5 eV too low on average. About a fifth of the library was added after this comparison: most of its magnets, ordered alloys and semimetals, every crystal of over 24 atoms, and those with Pr, Nd or a noble gas. Eleven electron barriers with those metals, seven of them Cr's, were then 0.77 eV off, or 0.43 without Cr on BN, which was 2.2 eV too low. Three more were stopped unfinished.", "properties": {"electron barrier": {"bar": "missed, with an error in a change of substrate of 0.63 eV, against a bar of 0.40 and 1.31 for predicting no change", "least_change_taken_as_resolved": "0.65 eV"}, "hole barrier": {"bar": "missed, with an error in a change of substrate of 0.80 eV, against a bar of 0.40 and 1.71 for predicting no change", "least_change_taken_as_resolved": "0.8 eV"}}, "failed": {"a barrier's change between two metals on one substrate": "an error of 0.44 eV, against a bar of 0.40 and 0.38 for predicting no change", "work of separation": "an error in a change of 1.04 J/m², against a bar of 0.45 and 0.54 for predicting no change"}}, "known_limit": "Against measurements of liquid metals on crystals with a gap, this method's works of separation did worse than predicting no change. They are those of ideal, clean faces, and can be many times the measured ones, above all on diamond, SiC and nitrides.", "warnings": ["Nothing tests how far the two crystals would react in time, or whether this interface could be grown. Other faces, endings or oxygen contents can give very different values."], "caution": "Some of these results are doubtful; see the notes after them.", "substrate": {"formula": "CdS", "space_group": "P6_3mc", "lattice_lengths_A": [4.149, 4.149, 6.761], "face": "(10-10)", "cells_in_the_ending": 1, "outer_planes_before_relaxing": "CdS, CdS at 1.2 Å", "on_the_relaxed_bare_face": "each element's outermost atom lies at a depth of 0.0 Å for S and 0.8 Å for Cd", "hse06_gap_eV": 2.19, "r2scan_rvv10_gap_without_spin_orbit_coupling_eV": 1.59, "spin_orbit_coupling_included": true, "bare_ionisation_energy_eV": 6.74, "bare_electron_affinity_eV": 4.55}, "film": {"formula": "YSi", "space_group": "Cmcm", "lattice_lengths_A": [4.276, 10.526, 3.837], "face": "(001)", "cells_in_the_ending": 1, "outer_planes_before_relaxing": "YSi, YSi at 1.9 Å", "on_the_relaxed_bare_face": "each element's outermost atom lies at a depth of 0.0 Å for Si and 0.0 Å for Y", "note": "The lattice lengths are the unstrained crystal's, and the bare levels the strained film's.", "bare_work_function_eV": 3.21}, "fit": "5 cells of YSi(001) on 4 of CdS(10-10), with [310] along [1-210], in 112.2 Å² and 156 atoms; the film is strained by +0.1% and −0.4% in the plane and +0.2% along its normal", "values": {"electron_barrier_eV": -0.04, "hole_barrier_eV": 2.23, "work_of_separation_J_per_m2": 1.09, "shortest_distance_across_A": 2.34, "interface_dipole_eV": -1.3}, "standard_errors": {"electron_barrier_eV": 0.2, "hole_barrier_eV": 0.2, "interface_dipole_eV": 0.2}, "definitions": {"electron_barrier_eV": "The substrate's conduction edge less the Fermi level.", "hole_barrier_eV": "The Fermi level less the substrate's valence edge.", "work_of_separation_J_per_m2": "The energy to part the interface into two relaxed slabs, with the film still strained.", "shortest_distance_across_A": "The shortest distance between an atom of the substrate and one of the film.", "interface_dipole_eV": "How far joining raises the film's levels against the substrate's, from where a common vacuum level puts them.", "standard_errors": "Rough allowances for tied endings, a field in a slab, charge in r²SCAN's bands or a semimetal's gap on the k-mesh. They aren't statistical, and leave out the method's own error."}, "search": ["the learned potential PET-MAD, with D3's dispersion, relaxed 32 placings, and has a work of separation of 1.22 J/m² for this one", "CdS ends, before relaxing and in one cell of its face, in CdS, CdS at 1.2 Å", "YSi ends, before relaxing and in one cell of its face, in YSi, YSi at 1.9 Å"], "other_endings": [], "bonding": "shortest distance across 2.34 Å (Si–S, the film's atom first); contacts within 1.17 times their covalent radii and 0.7 Å of both atoms' shortest: Si–S 0.9 per nm² at 2.34 Å, Si–Cd 4.5 per nm² at 2.58–2.93 Å, Y–S 6.2 per nm² at 2.68–3.42 Å, Y–Cd 4.5 per nm² at 3.08–3.17 Å", "structure": {"cell_A": [[8.298, 0.0, 0.0], [0.0, 13.522, 0.0], [0.0, 0.0, 44.8]], "symbols": "Cd S Cd S Cd S Cd S Cd S Cd S Cd S Cd S Cd S Cd S Cd S Cd S Cd S Cd S Cd S Cd S Cd S Cd S Cd S Cd S Cd S Cd S Cd S Cd S Cd S Cd S Cd S Cd S Cd S Cd S Cd S Cd S Cd S Cd S Cd S Cd S Cd S Cd S Cd S Cd S Cd S Cd S Cd S Cd S Cd S Cd S Cd S Cd S Y Si Y Si Y Si Y Si Y Si Y Si Y Si Y Si Y Si Y Si Y Si Y Si Y Si Y Si Y Si Y Si Y Si Y Si Y Si Y Si Y Si Y Si Y Si Y Si Y Si Y Si Y Si Y Si Y Si Y Si", "substrate_atoms": 96, "positions_from_the_learned_potential_A": [[2.08, 13.07, 7.57], [2.07, 4.02, 6.82], [0.0, 3.36, 8.06], [0.0, 0.77, 8.21], [4.15, 13.47, 10.63], [4.15, 4.18, 10.52], [2.07, 3.38, 11.75], [2.07, 0.84, 11.75], [2.07, 0.0, 14.14], [2.07, 4.22, 14.14], [0.0, 3.38, 15.34], [0.0, 0.84, 15.34], [4.15, 0.0, 17.74], [4.15, 4.22, 17.74], [2.07, 3.38, 18.94], [2.07, 0.84, 18.94], [2.07, 0.0, 21.33], [2.07, 4.22, 21.33], [0.0, 3.38, 22.41], [8.28, 0.86, 22.48], [4.22, 0.08, 24.91], [3.95, 4.1, 25.24], [1.61, 3.37, 25.9], [2.01, 0.83, 26.04], [2.08, 6.3, 7.57], [2.07, 10.78, 6.82], [0.0, 10.13, 8.06], [0.0, 7.54, 8.21], [4.15, 6.71, 10.63], [4.15, 10.94, 10.52], [2.07, 10.14, 11.75], [2.07, 7.6, 11.75], [2.07, 6.76, 14.14], [2.07, 10.98, 14.14], [0.0, 10.14, 15.34], [0.0, 7.6, 15.34], [4.15, 6.76, 17.74], [4.15, 10.98, 17.74], [2.07, 10.14, 18.94], [2.07, 7.6, 18.94], [2.07, 6.76, 21.33], [2.07, 10.98, 21.33], [8.3, 10.11, 22.4], [0.01, 7.6, 22.43], [3.94, 6.66, 25.03], [4.61, 11.06, 24.94], [2.36, 10.73, 25.98], [1.99, 8.01, 25.93], [6.23, 13.07, 7.57], [6.22, 4.02, 6.82], [4.15, 3.36, 8.06], [4.15, 0.77, 8.21], [0.0, 13.47, 10.63], [0.0, 4.18, 10.52], [6.22, 3.38, 11.75], [6.22, 0.84, 11.75], [6.22, 0.0, 14.14], [6.22, 4.22, 14.14], [4.15, 3.38, 15.34], [4.15, 0.84, 15.34], [8.3, 0.0, 17.74], [8.3, 4.22, 17.74], [6.22, 3.38, 18.94], [6.22, 0.84, 18.94], [6.22, 0.0, 21.33], [6.22, 4.22, 21.33], [4.16, 3.5, 22.66], [4.17, 0.91, 22.58], [0.03, 13.46, 24.75], [7.9, 4.2, 24.76], [6.5, 3.72, 26.92], [6.33, 0.28, 26.6], [6.23, 6.3, 7.57], [6.22, 10.78, 6.82], [4.15, 10.13, 8.06], [4.15, 7.54, 8.21], [0.0, 6.71, 10.63], [0.0, 10.94, 10.52], [6.22, 10.14, 11.75], [6.22, 7.6, 11.75], [6.22, 6.76, 14.14], [6.22, 10.98, 14.14], [4.15, 10.14, 15.34], [4.15, 7.6, 15.34], [8.3, 6.76, 17.74], [8.3, 10.98, 17.74], [6.22, 10.14, 18.94], [6.22, 7.6, 18.94], [6.22, 6.76, 21.33], [6.22, 10.98, 21.33], [4.15, 10.08, 22.52], [4.13, 7.54, 22.6], [0.16, 6.69, 24.75], [0.17, 10.99, 24.76], [6.68, 9.78, 26.05], [6.25, 7.33, 25.77], [0.16, 11.25, 37.96], [6.43, 0.2, 37.98], [0.33, 0.9, 36.06], [2.21, 12.12, 36.06], [0.11, 11.31, 34.13], [6.52, 0.11, 34.11], [0.32, 0.93, 32.19], [2.22, 12.14, 32.22], [0.12, 11.39, 30.35], [6.54, 0.12, 30.24], [0.34, 0.93, 28.21], [2.25, 11.95, 28.41], [3.48, 0.43, 37.96], [1.45, 2.91, 37.98], [3.65, 3.61, 36.06], [5.53, 1.31, 36.06], [3.43, 0.5, 34.13], [1.54, 2.81, 34.11], [3.65, 3.61, 32.19], [5.54, 1.33, 32.15], [3.4, 0.48, 30.24], [1.59, 2.79, 30.23], [3.66, 3.82, 28.21], [5.47, 1.38, 28.46], [1.82, 5.84, 37.96], [8.09, 8.32, 37.98], [1.99, 9.02, 36.06], [3.87, 6.72, 36.06], [1.77, 5.9, 34.13], [8.18, 8.22, 34.11], [1.96, 9.02, 32.24], [3.86, 6.7, 32.25], [1.73, 5.92, 30.32], [8.13, 8.22, 30.34], [1.86, 8.93, 28.44], [3.86, 6.71, 28.54], [6.8, 3.14, 37.96], [4.77, 5.61, 37.98], [6.97, 6.31, 36.06], [0.55, 4.01, 36.06], [6.75, 3.2, 34.13], [4.86, 5.51, 34.11], [6.95, 6.32, 32.23], [0.55, 4.0, 32.2], [6.78, 3.28, 30.17], [4.85, 5.54, 30.34], [6.77, 6.58, 28.27], [0.7, 4.0, 28.37], [5.14, 8.54, 37.96], [3.11, 11.02, 37.98], [5.31, 11.72, 36.06], [7.19, 9.42, 36.06], [5.09, 8.61, 34.13], [3.2, 10.92, 34.11], [5.3, 11.75, 32.21], [7.18, 9.44, 32.25], [5.02, 8.63, 30.38], [3.19, 10.88, 30.31], [5.23, 11.8, 28.24], [7.12, 9.58, 28.62]], "relaxed_positions_A": [[2.08, 13.07, 7.57], [2.07, 4.02, 6.82], [0.0, 3.36, 8.06], [0.0, 0.77, 8.21], [4.15, 13.47, 10.63], [4.15, 4.18, 10.52], [2.07, 3.38, 11.75], [2.07, 0.84, 11.75], [2.07, 0.0, 14.14], [2.07, 4.22, 14.14], [0.0, 3.38, 15.34], [0.0, 0.84, 15.34], [4.15, 0.0, 17.74], [4.15, 4.22, 17.74], [2.07, 3.38, 18.94], [2.07, 0.84, 18.94], [2.07, 0.0, 21.33], [2.07, 4.22, 21.33], [0.0, 3.39, 22.43], [8.28, 0.87, 22.46], [4.22, 0.07, 24.93], [3.91, 4.08, 25.23], [1.57, 3.39, 25.93], [2.01, 0.84, 26.0], [2.08, 6.3, 7.57], [2.07, 10.78, 6.82], [0.0, 10.13, 8.06], [0.0, 7.54, 8.21], [4.15, 6.71, 10.63], [4.15, 10.94, 10.52], [2.07, 10.14, 11.75], [2.07, 7.6, 11.75], [2.07, 6.76, 14.14], [2.07, 10.98, 14.14], [0.0, 10.14, 15.34], [0.0, 7.6, 15.34], [4.15, 6.76, 17.74], [4.15, 10.98, 17.74], [2.07, 10.14, 18.94], [2.07, 7.6, 18.94], [2.07, 6.76, 21.33], [2.07, 10.98, 21.33], [8.3, 10.11, 22.44], [0.01, 7.61, 22.41], [3.94, 6.64, 25.09], [4.66, 11.05, 24.96], [2.39, 10.79, 26.03], [1.99, 8.04, 25.88], [6.23, 13.07, 7.57], [6.22, 4.02, 6.82], [4.15, 3.36, 8.06], [4.15, 0.77, 8.21], [0.0, 13.47, 10.63], [0.0, 4.18, 10.52], [6.22, 3.38, 11.75], [6.22, 0.84, 11.75], [6.22, 0.0, 14.14], [6.22, 4.22, 14.14], [4.15, 3.38, 15.34], [4.15, 0.84, 15.34], [8.3, 0.0, 17.74], [8.3, 4.22, 17.74], [6.22, 3.38, 18.94], [6.22, 0.84, 18.94], [6.22, 0.0, 21.33], [6.22, 4.22, 21.33], [4.16, 3.48, 22.69], [4.17, 0.9, 22.56], [0.0, 13.49, 24.76], [7.85, 4.19, 24.75], [6.55, 3.73, 27.04], [6.33, 0.29, 26.59], [6.23, 6.3, 7.57], [6.22, 10.78, 6.82], [4.15, 10.13, 8.06], [4.15, 7.54, 8.21], [0.0, 6.71, 10.63], [0.0, 10.94, 10.52], [6.22, 10.14, 11.75], [6.22, 7.6, 11.75], [6.22, 6.76, 14.14], [6.22, 10.98, 14.14], [4.15, 10.14, 15.34], [4.15, 7.6, 15.34], [8.3, 6.76, 17.74], [8.3, 10.98, 17.74], [6.22, 10.14, 18.94], [6.22, 7.6, 18.94], [6.22, 6.76, 21.33], [6.22, 10.98, 21.33], [4.16, 10.07, 22.57], [4.13, 7.53, 22.59], [0.2, 6.66, 24.73], [0.2, 11.02, 24.77], [6.76, 9.74, 26.08], [6.28, 7.34, 25.65], [0.19, 11.24, 38.02], [6.45, 0.2, 38.04], [0.35, 0.9, 36.11], [2.23, 12.12, 36.11], [0.13, 11.31, 34.19], [6.54, 0.1, 34.17], [0.32, 0.96, 32.22], [2.2, 12.17, 32.27], [0.12, 11.39, 30.4], [6.54, 0.14, 30.27], [0.37, 0.94, 28.23], [2.22, 11.99, 28.42], [3.5, 0.43, 38.02], [1.47, 2.9, 38.04], [3.67, 3.6, 36.11], [5.55, 1.3, 36.11], [3.45, 0.49, 34.19], [1.56, 2.8, 34.17], [3.66, 3.63, 32.21], [5.54, 1.34, 32.19], [3.41, 0.48, 30.27], [1.59, 2.82, 30.24], [3.67, 3.86, 28.22], [5.47, 1.4, 28.46], [1.85, 5.84, 38.02], [8.11, 8.31, 38.04], [2.01, 9.01, 36.11], [3.89, 6.71, 36.11], [1.79, 5.9, 34.19], [8.2, 8.21, 34.17], [1.96, 9.04, 32.29], [3.86, 6.72, 32.29], [1.74, 5.94, 30.35], [8.11, 8.25, 30.34], [1.85, 8.93, 28.42], [3.86, 6.74, 28.52], [6.82, 3.13, 38.02], [4.79, 5.61, 38.04], [6.99, 6.31, 36.11], [0.57, 4.01, 36.11], [6.77, 3.2, 34.19], [4.88, 5.51, 34.17], [6.94, 6.32, 32.25], [0.55, 4.04, 32.24], [6.79, 3.31, 30.18], [4.84, 5.58, 30.35], [6.72, 6.66, 28.2], [0.7, 4.04, 28.37], [5.16, 8.54, 38.02], [3.13, 11.02, 38.04], [5.33, 11.72, 36.11], [7.21, 9.42, 36.11], [5.11, 8.6, 34.19], [3.22, 10.92, 34.17], [5.29, 11.76, 32.25], [7.16, 9.47, 32.31], [5.02, 8.66, 30.43], [3.17, 10.91, 30.32], [5.22, 11.83, 28.24], [7.11, 9.62, 28.64]], "largest_force_eV_per_A": 0.032}, "notes_on_the_results": {"warnings": ["The Fermi level has reached r²SCAN's own conduction band, whose carriers hold it back, so the barriers are less sure. The edges are read just behind the relaxed atoms.", "A negative barrier's size isn't reliable, since the edges were corrected after the charge had settled, and the k-mesh misses the band's extremum. It means that there is little or no barrier, and that the other is about the gap."]}, "run_times": ["structure search with the learned potential PET-MAD and D3 (156 atoms): 206 s on 16 vCPUs (AMD EPYC).", "r²SCAN+rVV10 potentials and edges of a bulk crystal in our DFT code (4 atoms): 5 s on 16 vCPUs (Intel Xeon).", "HSE06 band edges of a bulk crystal in our DFT code (4 atoms): 23 s on 16 vCPUs (Intel Xeon).", "r²SCAN+rVV10 relaxation of a slab in our DFT code, 3 runs (60 to 156 atoms): 70 to 464 s each on 16 vCPUs (Intel Xeon).", "r²SCAN+rVV10 single point of a slab in our DFT code (156 atoms): 711 s on 60 vCPUs (Intel Xeon).", "r²SCAN+rVV10 single point of a slab in our DFT code, 2 runs (60 to 96 atoms): 88 to 364 s each on 16 vCPUs (Intel Xeon)."]}